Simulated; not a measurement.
{"formula": "Sr4Ge3Si", "space_group": "Pmm2", "property": "Bader charges", "method": {"name": "r²SCAN, with Bader's analysis of the density", "program": "our DFT code", "known_error": "In our tests on over 100 crystals, our DFT code's and VASP's mean charges of an element differed by 0.01 e in the median, and by about 0.3 e at most, in perchlorates, where our DFT code's match a calculation with all the electrons."}, "notes": ["Sites are numbered by element in the order of the structure's list, and are given only where an element's atoms differ by 0.05 e or more.", "A Bader charge is not an oxidation state: in a salt it's usually smaller, and in an alloy it also counts how the atoms share the space.", "Our own script averages the atoms' charges, and gives any maximum of the density on a bond between two like atoms of a non-metal or metalloid to those atoms.", "Electrons between the atoms, as in an electride, count as an atom's unless the density has a maximum there."], "structure": {"cell": {"a": 4.157, "b": 4.832, "c": 11.355}, "sites": [["Sr", "1a", 0, 0, 0], ["Sr", "1b", 0, 0.5, 0.5001], ["Sr", "1c", 0.5, 0, 0.7276], ["Sr", "1d", 0.5, 0.5, 0.2253], ["Ge", "1a", 0, 0, 0.2932], ["Ge", "1b", 0, 0.5, 0.7962], ["Ge", "1c", 0.5, 0, 0.4339], ["Si", "1d", 0.5, 0.5, 0.9298]], "relaxed_in": "r²SCAN", "starting_structure": "a guess, made by putting other elements into another crystal's structure, and relaxing or resizing it with learned potentials"}, "values": {"mean_charges_e": {"Sr": 1.3, "Ge": -1.32, "Si": -1.25}, "charges_of_unlike_sites_e": {"Ge1": -1.3, "Ge2": -1.36, "Ge3": -1.3}, "mean_basin_volumes_Å3": {"Sr": 21.5, "Ge": 35.7, "Si": 35.0}}, "ground_state": {"method": "r²SCAN", "program": "our DFT code", "energy_above_hull_meV_per_atom": 4, "magnetic_order": "none"}, "run_times": {"this_property": ["Our DFT code, r²SCAN single point with Bader charges (8 atoms, 378 k-points): 31 s on 4 vCPUs (AMD EPYC)."]}}